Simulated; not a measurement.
{"formula": "SrBiO(BO3)", "space_group": "P2_1/c", "property": "infrared spectrum", "method": {"name": "r²SCAN, from the harmonic vibrations at Γ and the Born charges", "program": "dft", "known_error": "In our tests of r²SCAN on 200 measured infrared and Raman lines of 41 crystals, half of the frequencies were within 1.6% and nine in ten within 7%, soft ones worst, but no intensity was compared with a measurement."}, "notes": ["By symmetry, the optical modes are 21Ag + 21Bg, seen in Raman spectra alone; and 20Au + 19Bu, seen in infrared spectra alone.", "Only a few kinds of bond are examined in naming a mode's motion, so it may also stretch others.", "The lines are at their harmonic, transverse frequencies. Stability away from Γ wasn't calculated. Intensities are areas, averaged over directions and for a mole of the formula as it's written. A relative one has the largest as 100, and is null where symmetry forbids the line. Brackets give the direction of the field that is absorbed. Only the main shares of the kinetic energy are given.", "The values leave out spin–orbit coupling.", "The remaining notes are on the crystal's structure and ground state.", "With spin–orbit coupling a gap in r²SCAN is usually too narrow, so it needn't be nearer the real one than the gap without."], "structure": {"cell": {"a": 7.743, "b": 6.599, "c": 11.046, "beta": 134.41}, "sites": [["Sr", "4e", 0.0371, 0.0314, 0.3213], ["Bi", "4e", 0.3077, 0.0168, 0.145], ["B", "4e", 0.4856, 0.2487, 0.4684], ["O", "4e", 0.0184, 0.6431, 0.5949], ["O", "4e", 0.2814, 0.2366, 0.7942], ["O", "4e", 0.2882, 0.7066, 0.4682], ["O", "4e", 0.4568, 0.1866, 0.5716]], "relaxed_in": "r²SCAN", "starting_structure": "a guess, made by putting other elements into another crystal's structure, and relaxing or resizing it with learned potentials"}, "values": {"infrared_active_lines": 39, "strongest_line_cm-1": 1243, "its_intensity_km_per_mol": 1768, "total_intensity_km_per_mol": 6126, "highest_polar_longitudinal_frequency_cm-1": 1337, "lines": [{"frequency_cm-1": 59, "symmetry": "Ag", "relative_intensity": null, "raman_active": true, "kinetic_energy": "Bi 89%"}, {"frequency_cm-1": 62, "symmetry": "Au (∥ b)", "relative_intensity": 0, "raman_active": false, "kinetic_energy": "Bi 68%, Sr 23%"}, {"frequency_cm-1": 73, "symmetry": "Au (∥ b)", "relative_intensity": 0, "raman_active": false, "kinetic_energy": "Bi 93%"}, {"frequency_cm-1": 76, "symmetry": "Bg", "relative_intensity": null, "raman_active": true, "kinetic_energy": "Bi 58%, Sr 28%"}, {"frequency_cm-1": 77, "symmetry": "Ag", "relative_intensity": null, "raman_active": true, "kinetic_energy": "Sr 44%, O 28%, Bi 26%"}, {"frequency_cm-1": 85, "symmetry": "Bu (⊥ b)", "relative_intensity": 0, "raman_active": false, "kinetic_energy": "Bi 80%"}, {"frequency_cm-1": 88, "symmetry": "Ag", "relative_intensity": null, "raman_active": true, "kinetic_energy": "Bi 66%, Sr 26%"}, {"frequency_cm-1": 93, "symmetry": "Bg", "relative_intensity": null, "raman_active": true, "kinetic_energy": "Bi 90%"}, {"frequency_cm-1": 100, "symmetry": "Ag", "relative_intensity": null, "raman_active": true, "kinetic_energy": "Sr 67%, O 16%"}, {"frequency_cm-1": 104, "symmetry": "Bu (⊥ b)", "relative_intensity": 1, "raman_active": false, "kinetic_energy": "Sr 42%, Bi 40%"}, {"frequency_cm-1": 105, "symmetry": "Bg", "relative_intensity": null, "raman_active": true, "kinetic_energy": "Sr 58%, Bi 34%"}, {"frequency_cm-1": 105, "symmetry": "Au (∥ b)", "relative_intensity": 3, "raman_active": false, "kinetic_energy": "Sr 66%, O 19%"}, {"frequency_cm-1": 120, "symmetry": "Au (∥ b)", "relative_intensity": 0, "raman_active": false, "kinetic_energy": "Sr 52%, Bi 31%, O 15%"}, {"frequency_cm-1": 131, "symmetry": "Au (∥ b)", "relative_intensity": 2, "raman_active": false, "kinetic_energy": "Sr 55%, O 28%, Bi 16%"}, {"frequency_cm-1": 132, "symmetry": "Ag", "relative_intensity": null, "raman_active": true, "kinetic_energy": "Sr 93%"}, {"frequency_cm-1": 139, "symmetry": "Bu (⊥ b)", "relative_intensity": 8, "raman_active": false, "kinetic_energy": "O 47%, Sr 41%"}, {"frequency_cm-1": 144, "symmetry": "Au (∥ b)", "relative_intensity": 3, "raman_active": false, "kinetic_energy": "O 47%, Sr 43%"}, {"frequency_cm-1": 147, "symmetry": "Bg", "relative_intensity": null, "raman_active": true, "kinetic_energy": "O 64%, Sr 21%", "motion": "shifts BO₃ groups"}, {"frequency_cm-1": 149, "symmetry": "Bu (⊥ b)", "relative_intensity": 3, "raman_active": false, "kinetic_energy": "O 44%, Sr 36%, Bi 16%"}, {"frequency_cm-1": 165, "symmetry": "Ag", "relative_intensity": null, "raman_active": true, "kinetic_energy": "Bi 89%"}, {"frequency_cm-1": 168, "symmetry": "Bg", "relative_intensity": null, "raman_active": true, "kinetic_energy": "Sr 58%, O 37%"}, {"frequency_cm-1": 170, "symmetry": "Ag", "relative_intensity": null, "raman_active": true, "kinetic_energy": "O 74%, Sr 16%"}, {"frequency_cm-1": 173, "symmetry": "Bg", "relative_intensity": null, "raman_active": true, "kinetic_energy": "Bi 38%, Sr 30%, O 29%"}, {"frequency_cm-1": 173, "symmetry": "Bu (⊥ b)", "relative_intensity": 33, "raman_active": false, "kinetic_energy": "O 70%, Bi 18%", "motion": "shifts BO₃ groups"}, {"frequency_cm-1": 179, "symmetry": "Bg", "relative_intensity": null, "raman_active": true, "kinetic_energy": "Bi 53%, Sr 31%, O 15%"}, {"frequency_cm-1": 189, "symmetry": "Ag", "relative_intensity": null, "raman_active": true, "kinetic_energy": "O 60%, Sr 24%"}, {"frequency_cm-1": 196, "symmetry": "Bg", "relative_intensity": null, "raman_active": true, "kinetic_energy": "O 68%, Sr 26%"}, {"frequency_cm-1": 197, "symmetry": "Au (∥ b)", "relative_intensity": 3, "raman_active": false, "kinetic_energy": "O 83%", "motion": "shifts BO₃ groups"}, {"frequency_cm-1": 199, "symmetry": "Au (∥ b)", "relative_intensity": 12, "raman_active": false, "kinetic_energy": "O 74%", "motion": "shifts BO₃ groups"}, {"frequency_cm-1": 202, "symmetry": "Bu (⊥ b)", "relative_intensity": 6, "raman_active": false, "kinetic_energy": "Sr 74%, O 20%"}, {"frequency_cm-1": 207, "symmetry": "Ag", "relative_intensity": null, "raman_active": true, "kinetic_energy": "O 91%"}, {"frequency_cm-1": 209, "symmetry": "Ag", "relative_intensity": null, "raman_active": true, "kinetic_energy": "O 78%", "motion": "shifts BO₃ groups"}, {"frequency_cm-1": 215, "symmetry": "Bu (⊥ b)", "relative_intensity": 2, "raman_active": false, "kinetic_energy": "O 88%", "motion": "turns BO₃ groups"}, {"frequency_cm-1": 216, "symmetry": "Au (∥ b)", "relative_intensity": 0, "raman_active": false, "kinetic_energy": "O 85%", "motion": "turns BO₃ groups"}, {"frequency_cm-1": 221, "symmetry": "Bg", "relative_intensity": null, "raman_active": true, "kinetic_energy": "O 77%"}, {"frequency_cm-1": 223, "symmetry": "Bu (⊥ b)", "relative_intensity": 16, "raman_active": false, "kinetic_energy": "O 54%, Sr 38%"}, {"frequency_cm-1": 233, "symmetry": "Bg", "relative_intensity": null, "raman_active": true, "kinetic_energy": "O 66%, Sr 18%"}, {"frequency_cm-1": 234, "symmetry": "Ag", "relative_intensity": null, "raman_active": true, "kinetic_energy": "O 86%", "motion": "turns BO₃ groups"}, {"frequency_cm-1": 234, "symmetry": "Au (∥ b)", "relative_intensity": 4, "raman_active": false, "kinetic_energy": "O 88%"}, {"frequency_cm-1": 240, "symmetry": "Ag", "relative_intensity": null, "raman_active": true, "kinetic_energy": "O 93%"}, {"frequency_cm-1": 252, "symmetry": "Bg", "relative_intensity": null, "raman_active": true, "kinetic_energy": "O 95%", "motion": "turns BO₃ groups"}, {"frequency_cm-1": 268, "symmetry": "Bu (⊥ b)", "relative_intensity": 7, "raman_active": false, "kinetic_energy": "O 89%"}, {"frequency_cm-1": 281, "symmetry": "Bg", "relative_intensity": null, "raman_active": true, "kinetic_energy": "O 86%"}, {"frequency_cm-1": 290, "symmetry": "Bu (⊥ b)", "relative_intensity": 0, "raman_active": false, "kinetic_energy": "O 97%"}, {"frequency_cm-1": 305, "symmetry": "Au (∥ b)", "relative_intensity": 3, "raman_active": false, "kinetic_energy": "O 92%"}, {"frequency_cm-1": 314, "symmetry": "Ag", "relative_intensity": null, "raman_active": true, "kinetic_energy": "O 94%", "motion": "turns BO₃ groups"}, {"frequency_cm-1": 314, "symmetry": "Au (∥ b)", "relative_intensity": 3, "raman_active": false, "kinetic_energy": "O 91%"}, {"frequency_cm-1": 321, "symmetry": "Bu (⊥ b)", "relative_intensity": 0, "raman_active": false, "kinetic_energy": "O 91%", "motion": "turns BO₃ groups"}, {"frequency_cm-1": 339, "symmetry": "Bg", "relative_intensity": null, "raman_active": true, "kinetic_energy": "O 85%"}, {"frequency_cm-1": 432, "symmetry": "Bu (⊥ b)", "relative_intensity": 11, "raman_active": false, "kinetic_energy": "O 95%", "motion": "stretches Bi–O"}, {"frequency_cm-1": 442, "symmetry": "Bg", "relative_intensity": null, "raman_active": true, "kinetic_energy": "O 99%", "motion": "stretches Bi–O"}, {"frequency_cm-1": 442, "symmetry": "Ag", "relative_intensity": null, "raman_active": true, "kinetic_energy": "O 99%", "motion": "stretches Bi–O"}, {"frequency_cm-1": 447, "symmetry": "Au (∥ b)", "relative_intensity": 8, "raman_active": false, "kinetic_energy": "O 93%", "motion": "stretches Bi–O"}, {"frequency_cm-1": 500, "symmetry": "Bu (⊥ b)", "relative_intensity": 27, "raman_active": false, "kinetic_energy": "O 95%", "motion": "stretches Bi–O"}, {"frequency_cm-1": 509, "symmetry": "Au (∥ b)", "relative_intensity": 0, "raman_active": false, "kinetic_energy": "O 91%", "motion": "stretches Bi–O"}, {"frequency_cm-1": 537, "symmetry": "Ag", "relative_intensity": null, "raman_active": true, "kinetic_energy": "O 98%", "motion": "stretches Bi–O"}, {"frequency_cm-1": 539, "symmetry": "Bg", "relative_intensity": null, "raman_active": true, "kinetic_energy": "O 98%", "motion": "stretches Bi–O"}, {"frequency_cm-1": 575, "symmetry": "Ag", "relative_intensity": null, "raman_active": true, "kinetic_energy": "O 94%", "motion": "bends BO₃ groups"}, {"frequency_cm-1": 580, "symmetry": "Bg", "relative_intensity": null, "raman_active": true, "kinetic_energy": "O 91%", "motion": "bends BO₃ groups"}, {"frequency_cm-1": 582, "symmetry": "Bu (⊥ b)", "relative_intensity": 0, "raman_active": false, "kinetic_energy": "O 92%", "motion": "bends BO₃ groups"}, {"frequency_cm-1": 588, "symmetry": "Bu (⊥ b)", "relative_intensity": 2, "raman_active": false, "kinetic_energy": "O 93%", "motion": "bends BO₃ groups"}, {"frequency_cm-1": 588, "symmetry": "Au (∥ b)", "relative_intensity": 0, "raman_active": false, "kinetic_energy": "O 94%", "motion": "bends BO₃ groups"}, {"frequency_cm-1": 588, "symmetry": "Bg", "relative_intensity": null, "raman_active": true, "kinetic_energy": "O 92%", "motion": "bends BO₃ groups"}, {"frequency_cm-1": 595, "symmetry": "Au (∥ b)", "relative_intensity": 0, "raman_active": false, "kinetic_energy": "O 96%", "motion": "bends BO₃ groups"}, {"frequency_cm-1": 609, "symmetry": "Ag", "relative_intensity": null, "raman_active": true, "kinetic_energy": "O 94%", "motion": "bends BO₃ groups"}, {"frequency_cm-1": 723, "symmetry": "Au (∥ b)", "relative_intensity": 11, "raman_active": false, "kinetic_energy": "B 80%, O 20%", "motion": "bends BO₃ groups"}, {"frequency_cm-1": 724, "symmetry": "Bu (⊥ b)", "relative_intensity": 0, "raman_active": false, "kinetic_energy": "B 80%, O 20%", "motion": "bends BO₃ groups"}, {"frequency_cm-1": 755, "symmetry": "Ag", "relative_intensity": null, "raman_active": true, "kinetic_energy": "B 79%, O 21%", "motion": "bends BO₃ groups"}, {"frequency_cm-1": 758, "symmetry": "Bg", "relative_intensity": null, "raman_active": true, "kinetic_energy": "B 76%, O 24%", "motion": "bends BO₃ groups"}, {"frequency_cm-1": 890, "symmetry": "Au (∥ b)", "relative_intensity": 0, "raman_active": false, "kinetic_energy": "O 99%", "motion": "stretches B–O symmetrically"}, {"frequency_cm-1": 895, "symmetry": "Bu (⊥ b)", "relative_intensity": 0, "raman_active": false, "kinetic_energy": "O 99%", "motion": "stretches B–O symmetrically"}, {"frequency_cm-1": 900, "symmetry": "Bg", "relative_intensity": null, "raman_active": true, "kinetic_energy": "O 99%", "motion": "stretches B–O symmetrically"}, {"frequency_cm-1": 901, "symmetry": "Ag", "relative_intensity": null, "raman_active": true, "kinetic_energy": "O 99%", "motion": "stretches B–O symmetrically"}, {"frequency_cm-1": 1159, "symmetry": "Ag", "relative_intensity": null, "raman_active": true, "kinetic_energy": "B 75%, O 25%", "motion": "stretches B–O antisymmetrically"}, {"frequency_cm-1": 1183, "symmetry": "Bu (⊥ b)", "relative_intensity": 63, "raman_active": false, "kinetic_energy": "B 75%, O 25%", "motion": "stretches B–O antisymmetrically"}, {"frequency_cm-1": 1194, "symmetry": "Bg", "relative_intensity": null, "raman_active": true, "kinetic_energy": "B 74%, O 26%", "motion": "stretches B–O antisymmetrically"}, {"frequency_cm-1": 1199, "symmetry": "Au (∥ b)", "relative_intensity": 4, "raman_active": false, "kinetic_energy": "B 73%, O 27%", "motion": "stretches B–O antisymmetrically"}, {"frequency_cm-1": 1236, "symmetry": "Bg", "relative_intensity": null, "raman_active": true, "kinetic_energy": "B 76%, O 24%", "motion": "stretches B–O antisymmetrically"}, {"frequency_cm-1": 1243, "symmetry": "Bu (⊥ b)", "relative_intensity": 100, "raman_active": false, "kinetic_energy": "B 76%, O 24%", "motion": "stretches B–O antisymmetrically"}, {"frequency_cm-1": 1247, "symmetry": "Ag", "relative_intensity": null, "raman_active": true, "kinetic_energy": "B 75%, O 25%", "motion": "stretches B–O antisymmetrically"}, {"frequency_cm-1": 1287, "symmetry": "Au (∥ b)", "relative_intensity": 7, "raman_active": false, "kinetic_energy": "B 74%, O 26%", "motion": "stretches B–O antisymmetrically"}]}, "ground_state": {"method": "r²SCAN", "program": "dft", "energy_above_hull_meV_per_atom": 0, "magnetic_order": "none"}, "notes_on_the_results": {"notes": ["The Born charges, as means over directions and each element's atoms, are 2.58 for Sr, 3.96 for Bi, 2.16 for B and −2.17 for O. A line's dipole needn't follow from the mean Born charges, since their principal values run from 0.34 to 3.51 for B and from −3.41 to −1.10 for O.", "The remaining notes are on the crystal's structure and ground state.", "Without spin–orbit coupling, a wide gap in r²SCAN of an oxide of Bi is typically within about 10% of the measured edge of absorption."]}, "run_times": {"this_property": ["r²SCAN DFPT Γ-point phonons, permittivity and Born charges with their ground state (28 atoms, 24 k-points, further k-points of its own for the field's response): 71 s on 16 vCPUs (AMD EPYC)."]}}